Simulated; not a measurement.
{"series": "Reactions with Al(N(CH3)2)3 in the gas: exchange of ligands, by its Al–N(CH3)2, at a precursor's I", "what_changes": "the precursor, which may be a fragment of one or the product of its earlier exchanges, and may never have been made", "about": "These values are gathered from the members' own records, and the series may have further members that aren't given here. A pair of members is compared in the methods that have both. The methods disagree on it if two put it in opposite orders, each by more than any stated margin, and it's otherwise too close to tell if one is within that margin. Signs are counted likewise. A percentage is null where the mean size is within the margin. Agreement between methods doesn't show that they're right.", "quantities": [{"quantity": "the reaction's enthalpy at 298 K, in kJ/mol", "methods_and_checks": ["Single points in def2-TZVPD in PySCF, on ωB97X-D3(BJ) structures (or in a few cases ωB97X-V's) that the learned potential OrbMol-v2 proposed, with harmonic thermal terms. Each is one reaction of free molecules in the gas, which was listed by rule, and the pair may react faster in another way. Against measurements on small molecules, ωB97M-V missed three of our five marks. Its reaction enthalpies are off by 7 kJ/mol on average (8%) in 27 cases with no transition metal, which passed, and by 20 (24%) in 14 with one, which missed. Its 16 rates of abstraction are off threefold on average, which passed. Its 12 other rates are off twentyfold, and their changes between like cases by 106%, which missed. The worst are its only two of transition metals: Ti(NMe2)4 with NH3 is ten million times too slow, for no known reason, and Fe(CO)4 with H2, which changes spin, 20,000 times too fast. Its 20 activation energies are off by 7 kJ/mol (42%), which missed. In that order CCSD(T), which lacks that Ti case, is off by 6%, 16%, elevenfold, eightfold and 21%. Four more cases have no calculated rate. Nearly all the rates are of silanes and germanes, and none is of Mo, W, Ru, Rh or Ir, nor of an exchange between centres, a silylation, an addition to an oxo or a transfer of O."], "members": [{"member": "CuI + Al(N(CH3)2)3 → Cu(N(CH3)2) + Al(N(CH3)2)2I", "note": "Its own record has doubts.", "ωB97M-V": 125.8, "PW6B95-D3(BJ)": 122.7, "PBE0-D3(BJ)": 116.6, "r²SCAN-D4": 102.0}, {"member": "HfI4 + Al(N(CH3)2)3 → Hf(N(CH3)2)I3 + Al(N(CH3)2)2I", "note": "Its own record has doubts.", "ωB97M-V": -30.6, "PW6B95-D3(BJ)": -24.1, "PBE0-D3(BJ)": -29.7, "r²SCAN-D4": -26.4}, {"member": "MoI4 + Al(N(CH3)2)3 → Mo(N(CH3)2)I3 + Al(N(CH3)2)2I (MoI4 as a triplet) (Mo(N(CH3)2)I3 as a triplet)", "ωB97M-V": -59.7, "PW6B95-D3(BJ)": -43.5, "PBE0-D3(BJ)": -54.2, "r²SCAN-D4": -46.8}, {"member": "MoO2I2 + Al(N(CH3)2)3 → MoO2(N(CH3)2)I + Al(N(CH3)2)2I", "note": "Its own record has doubts.", "ωB97M-V": -63.0, "PW6B95-D3(BJ)": -56.9, "PBE0-D3(BJ)": -64.3, "r²SCAN-D4": -59.9}, {"member": "NbI5 + Al(N(CH3)2)3 → Nb(N(CH3)2)I4 + Al(N(CH3)2)2I", "note": "Its own record has doubts.", "ωB97M-V": -94.4, "PW6B95-D3(BJ)": -74.4, "PBE0-D3(BJ)": -84.9, "r²SCAN-D4": -80.6}, {"member": "SiH2I2 + Al(N(CH3)2)3 → SiH2IN(CH3)2 + Al(N(CH3)2)2I", "note": "Its own record has doubts.", "ωB97M-V": -65.3, "PW6B95-D3(BJ)": -61.9, "PBE0-D3(BJ)": -64.5, "r²SCAN-D4": -62.6}, {"member": "TaI5 + Al(N(CH3)2)3 → Ta(N(CH3)2)I4 + Al(N(CH3)2)2I", "note": "Its own record has doubts.", "ωB97M-V": -90.0, "PW6B95-D3(BJ)": -74.3, "PBE0-D3(BJ)": -82.5, "r²SCAN-D4": -79.4}, {"member": "TiI4 + Al(N(CH3)2)3 → Ti(N(CH3)2)I3 + Al(N(CH3)2)2I", "note": "Its own record has doubts.", "ωB97M-V": -57.1, "PBE0-D3(BJ)": -51.8, "r²SCAN-D4": -44.1}], "agreement": {"margin": 4.0, "all methods": {"on_each_member's_sign": {"agree": 8, "disagree": 0}, "on_each_pair's_order": {"agree": 24, "disagree": 0, "too_close_to_tell": 4}}, "PBE0-D3(BJ) against ωB97M-V": {"on_each_member's_sign": {"agree": 8, "disagree": 0}, "on_each_pair's_order": {"agree": 24, "disagree": 0, "too_close_to_tell": 4}, "mean_difference": 2.38, "mean_absolute_difference_as_percent_of_the_mean_size": 6.8, "mean_absolute_difference_in_changes_between_members_as_percent_of_their_mean_size": 10.4}, "r²SCAN-D4 against ωB97M-V": {"on_each_member's_sign": {"agree": 8, "disagree": 0}, "on_each_pair's_order": {"agree": 24, "disagree": 0, "too_close_to_tell": 4}, "mean_difference": 4.56, "mean_absolute_difference_as_percent_of_the_mean_size": 14.4, "mean_absolute_difference_in_changes_between_members_as_percent_of_their_mean_size": 18.8}, "PW6B95-D3(BJ) against ωB97M-V": {"on_each_member's_sign": {"agree": 7, "disagree": 0}, "on_each_pair's_order": {"agree": 18, "disagree": 0, "too_close_to_tell": 3}, "mean_difference": 9.26, "mean_absolute_difference_as_percent_of_the_mean_size": 13.4, "mean_absolute_difference_in_changes_between_members_as_percent_of_their_mean_size": 13.3}}}, {"quantity": "the enthalpy of the fastest path's highest saddle over the free reactants at 298 K, in kJ/mol", "methods_and_checks": ["Single points in def2-TZVPD in PySCF, on ωB97X-D3(BJ) structures (or in a few cases ωB97X-V's) that the learned potential OrbMol-v2 proposed, with harmonic thermal terms. Each is one reaction of free molecules in the gas, which was listed by rule, and the pair may react faster in another way. Against measurements on small molecules, ωB97M-V missed three of our five marks. Its reaction enthalpies are off by 7 kJ/mol on average (8%) in 27 cases with no transition metal, which passed, and by 20 (24%) in 14 with one, which missed. Its 16 rates of abstraction are off threefold on average, which passed. Its 12 other rates are off twentyfold, and their changes between like cases by 106%, which missed. The worst are its only two of transition metals: Ti(NMe2)4 with NH3 is ten million times too slow, for no known reason, and Fe(CO)4 with H2, which changes spin, 20,000 times too fast. Its 20 activation energies are off by 7 kJ/mol (42%), which missed. In that order CCSD(T), which lacks that Ti case, is off by 6%, 16%, elevenfold, eightfold and 21%. Four more cases have no calculated rate. Nearly all the rates are of silanes and germanes, and none is of Mo, W, Ru, Rh or Ir, nor of an exchange between centres, a silylation, an addition to an oxo or a transfer of O."], "members": [{"member": "MoO2I2 + Al(N(CH3)2)3 → MoO2(N(CH3)2)I + Al(N(CH3)2)2I", "note": "Its own record has doubts.", "ωB97M-V": -49.6, "PW6B95-D3(BJ)": -50.4, "PBE0-D3(BJ)": -47.5, "r²SCAN-D4": -37.3}, {"member": "NbI5 + Al(N(CH3)2)3 → Nb(N(CH3)2)I4 + Al(N(CH3)2)2I", "note": "Its own record has doubts.", "ωB97M-V": -81.8, "PW6B95-D3(BJ)": -81.2, "PBE0-D3(BJ)": -73.3, "r²SCAN-D4": -48.6}, {"member": "SiH2I2 + Al(N(CH3)2)3 → SiH2IN(CH3)2 + Al(N(CH3)2)2I", "note": "Its own record has doubts.", "ωB97M-V": -7.7, "PW6B95-D3(BJ)": -14.2, "PBE0-D3(BJ)": -10.3, "r²SCAN-D4": 1.1}, {"member": "TaI5 + Al(N(CH3)2)3 → Ta(N(CH3)2)I4 + Al(N(CH3)2)2I", "note": "Its own record has doubts.", "ωB97M-V": -85.6, "PW6B95-D3(BJ)": -86.5, "PBE0-D3(BJ)": -78.0, "r²SCAN-D4": -55.4}, {"member": "TiI4 + Al(N(CH3)2)3 → Ti(N(CH3)2)I3 + Al(N(CH3)2)2I", "note": "Its own record has doubts.", "ωB97M-V": -16.2, "PBE0-D3(BJ)": -22.3, "r²SCAN-D4": -10.9}], "agreement": {"margin": 4.0, "all methods": {"on_each_member's_sign": {"agree": 4, "disagree": 0, "too_close_to_tell": 1}, "on_each_pair's_order": {"agree": 9, "disagree": 0, "too_close_to_tell": 1}}, "PBE0-D3(BJ) against ωB97M-V": {"on_each_member's_sign": {"agree": 5, "disagree": 0}, "on_each_pair's_order": {"agree": 9, "disagree": 0, "too_close_to_tell": 1}, "mean_difference": 1.9, "mean_absolute_difference_as_percent_of_the_mean_size": 11.2, "mean_absolute_difference_in_changes_between_members_as_percent_of_their_mean_size": 17.8}, "r²SCAN-D4 against ωB97M-V": {"on_each_member's_sign": {"agree": 4, "disagree": 0, "too_close_to_tell": 1}, "on_each_pair's_order": {"agree": 9, "disagree": 0, "too_close_to_tell": 1}, "mean_difference": 18.0, "mean_absolute_difference_as_percent_of_the_mean_size": 37.3, "mean_absolute_difference_in_changes_between_members_as_percent_of_their_mean_size": 34.9}, "PW6B95-D3(BJ) against ωB97M-V": {"on_each_member's_sign": {"agree": 4, "disagree": 0}, "on_each_pair's_order": {"agree": 5, "disagree": 0, "too_close_to_tell": 1}, "mean_difference": -1.9, "mean_absolute_difference_as_percent_of_the_mean_size": 3.9, "mean_absolute_difference_in_changes_between_members_as_percent_of_their_mean_size": 8.0}}}]}